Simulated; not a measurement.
{"material": "Ia-3d Y₃Al₅O₁₂(110) on Pmc2₁ ScAlN₂(010) [wurtzite (10-10)]", "family": "junctions of semiconductors and insulators", "design": {"substrate": "ScAlN2", "film": "Y3Al5O12", "fit": 1}, "method": "One abrupt interface between two stoichiometric slabs in vacuum, at 0 K, with the film strained to the substrate. Indices are on the axes of each space group's standard setting. Each crystal was relaxed beforehand in r²SCAN+rVV10 in VASP. The learned potential PET-MAD ranked its faces and endings, and with D3 chose the arrangement, and but for magnetic metals and some other magnets set the film's thinning and inner displacements and each slab's far face, which DFT holds as they are. r²SCAN+rVV10 in our DFT code (PAW, 480 eV, dipole correction) relaxed up to 6 Å on each side of the interface, and the same atoms of each slab alone, for up to three pairs of endings. The values are those of the pair with the highest work of separation less the cost of its two cuts, which is the potential's less what the bare slabs gain in DFT. Band edges are those of the unstrained bulk crystals in HSE06, plus any spin–orbit shift from r²SCAN in VASP, lined up by the atoms' potentials in each slab's middle, and followed to the interface along any field there.", "check_against_measurements": {"summary": "The valence offsets were compared with published measurements on 103 pairs, whatever face was measured, and the conduction offsets on 40, many of them derived from measured gaps. They were 0.91 and 0.93 eV off (root mean square). Half of the valence offsets were within 0.38 eV, but 19 missed by over 1 eV, and the worst by 3.9 eV. Sorted afterwards, those with a face that is said to be made neutral by a partly filled plane, or with a warning of a field, did no better than predicting no change, and those with a gap of over 6 eV were about 1.2 eV off. The work and the dipole are unchecked. About a fifth of the library was added after this comparison: most of its magnets, ordered alloys and semimetals, every crystal of over 24 atoms, and those with Pr, Nd or a noble gas.", "properties": {"valence offset": {"bar": "missed, with a mean error in a change of 0.92 eV, against a bar of 0.35 and 1.76 for predicting no change", "least_change_taken_as_resolved": "0.95 eV"}, "conduction offset": {"bar": "missed, with a mean error in a change of 0.70 eV, against a bar of 0.35 and 1.42 for predicting no change", "least_change_taken_as_resolved": "0.95 eV"}}}, "warnings": ["Under this face, ScAlN₂'s ordered cell has planes with unlike shares of Sc and Al, where a random alloy's are alike. So its bare levels and the values belong to this ordering and ending, and needn't be the alloy's.", "ScAlN₂ is a small ordered cell, which stands for a crystal whose mixed atoms are usually disordered. Its gap and band edges may differ from a random one's by a few tenths of an eV.", "Only those faces of Y₃Al₅O₁₂ that have small cells were tried, so it may have one of lower energy.", "Nothing tests how far the two crystals would react in time, or whether this interface could be grown. Other faces, endings or oxygen contents can give very different values."], "caution": "Some of these results are doubtful; see the notes after them.", "substrate": {"formula": "ScAlN2", "space_group": "Pmc2_1", "lattice_lengths_A": [3.322, 5.916, 4.934], "face": "(010)", "cells_in_the_ending": 1, "outer_planes_before_relaxing": "ScN, AlN at 1.0 Å, AlN at 2.8 Å", "on_the_relaxed_bare_face": "each element's outermost atom lies at a depth of 0.0 Å for Sc, 0.0 Å for N and 0.9 Å for Al", "hse06_gap_eV": 4.21, "r2scan_rvv10_gap_without_spin_orbit_coupling_eV": 3.37, "spin_orbit_coupling_included": false, "bare_ionisation_energy_eV": 4.51, "bare_electron_affinity_eV": 0.3}, "film": {"formula": "Y3Al5O12", "space_group": "Ia-3d", "lattice_lengths_A": [11.98, 11.98, 11.98], "face": "(110)", "cells_in_the_ending": 1, "outer_planes_before_relaxing": "O, YAl at 0.4 Å, O₃ at 1.0 Å, Y₂Al₂O₄ at 1.6 Å (the cut goes through a plane of O₄, and leaves it partly filled, with O)", "on_the_relaxed_bare_face": "each element's outermost atom lies at a depth of 0.0 Å for O, 0.5 Å for Al and 0.7 Å for Y", "note": "The lattice lengths are the unstrained crystal's, and the bare levels the strained film's.", "hse06_gap_eV": 6.25, "r2scan_rvv10_gap_without_spin_orbit_coupling_eV": 5.06, "spin_orbit_coupling_included": true, "bare_ionisation_energy_eV": 7.63, "bare_electron_affinity_eV": 1.39}, "fit": "1 cell of Y₃Al₅O₁₂(110) on 6 of ScAlN₂(010), with [1-11] along [100], in 98.3 Å² and 392 atoms; the film is strained by +0.9% and −4.0% in the plane and +1.1% along its normal", "values": {"valence_offset_eV": -1.86, "conduction_offset_eV": 0.17, "work_of_separation_J_per_m2": 2.45, "shortest_distance_across_A": 1.89, "interface_dipole_eV": 1.26, "alignment": "straddling (type I), with the lower conduction edge in ScAlN₂ and the higher valence edge in ScAlN₂"}, "standard_errors": {}, "definitions": {"valence_offset_eV": "The film's valence edge less the substrate's.", "conduction_offset_eV": "The film's conduction edge less the substrate's.", "work_of_separation_J_per_m2": "The energy to part the interface into two relaxed slabs, with the film still strained.", "shortest_distance_across_A": "The shortest distance between an atom of the substrate and one of the film.", "interface_dipole_eV": "How far joining raises the film's levels against the substrate's, from where a common vacuum level puts them."}, "search": ["the learned potential PET-MAD, with D3's dispersion, relaxed 32 placings, and has a work of separation of 2.59 J/m² for this one", "ScAlN₂ ends, before relaxing and in one cell of its face, in ScN, AlN at 1.0 Å, AlN at 2.8 Å", "Y₃Al₅O₁₂ ends, before relaxing and in one cell of its face, in O, YAl at 0.4 Å, O₃ at 1.0 Å, Y₂Al₂O₄ at 1.6 Å (the cut goes through a plane of O₄, and leaves it partly filled, with O)", "ScAlN₂'s indices are on its ordered cell's axes, and its (010) is the (10-10) face of its parent wurtzite"], "other_endings": [], "bonding": "shortest distance across 1.89 Å (Al–N, the film's atom first); contacts within 1.17 times their covalent radii and 0.7 Å of both atoms' shortest: Al–N 3.1 per nm² at 1.89–1.96 Å, O–Sc 10.2 per nm² at 1.96–2.70 Å, Y–N 3.1 per nm² at 2.30–2.46 Å, Y–Al 1.0 per nm² at 2.89 Å", "structure": {"cell_A": [[-9.965, 0.0, 0.0], [-3.322, -9.868, 0.0], [0.0, 0.0, 57.6]], "symbols": "Sc N Al N N Al N Sc Sc N Al N N Al N Sc Sc N Al N N Al N Sc Sc N Al N N Al N Sc Sc N Al N N Al N Sc Sc N Al N N Al N Sc Sc N Al N N Al N Sc Sc N Al N N Al N Sc Sc N Al N N Al N Sc Sc N Al N N Al N Sc Sc N Al N N Al N Sc Sc N Al N N Al N Sc Sc N Al N N Al N Sc Sc N Al N N Al N Sc Sc N Al N N Al N Sc Sc N Al N N Al N Sc Sc N Al N N Al N Sc Sc N Al N N Al N Sc Sc N Al N N Al N Sc Sc N Al N N Al N Sc Sc N Al N N Al N Sc Sc N Al N N Al N Sc Sc N Al N N Al N Sc Sc N Al N N Al N Sc O Y Al O O O Y Y Al Al O O O O O O O O Al Al Al Al O O O O O O O O Y Y Al Al O O O O Y Y Al Al O O O O Y Y Al Al O O O O O O O O Al Al Al Al O O O O O O O O Y Y Al Al O O O O Y Y Al Al O O O O Y Y Al Al O O O O O O O O Al Al Al Al O O O O O O O O Y Y Al Al O O O O Y Y Al Al O O O O Y Y Al Al O O O O O O O O Al Al Al Al O O O O O O O O Y Y Al Al O O O O Y Y Al Al O O O O Y Y Al Al O O O O O O O O Al Al Al Al O O O O O O O O Y Y Al Al O O O Y Al O", "substrate_atoms": 192, "positions_from_the_learned_potential_A": [[-9.97, -4.96, 6.69], [-9.97, -2.07, 6.72], [-8.31, -2.5, 7.56], [-8.31, -4.42, 7.7], [-8.31, -1.96, 9.37], [-8.31, -0.09, 9.49], [-9.97, -4.63, 10.39], [-9.97, -2.46, 10.44], [-9.97, -4.93, 12.51], [-9.97, -2.16, 12.56], [-8.3, -2.56, 13.49], [-8.3, -4.44, 13.61], [-8.3, -1.97, 15.26], [-8.3, -0.09, 15.38], [-9.97, -4.63, 16.3], [-9.97, -2.46, 16.35], [-9.97, -4.93, 18.43], [-9.97, -2.16, 18.47], [-8.3, -2.56, 19.4], [-8.3, -4.44, 19.52], [-8.3, -1.97, 21.17], [-8.3, -0.09, 21.29], [-9.97, -4.63, 22.22], [-9.97, -2.46, 22.27], [-9.97, -4.9, 24.36], [-9.99, -2.19, 24.42], [-8.26, -2.58, 25.24], [-8.3, -4.45, 25.49], [-8.17, -1.88, 26.92], [-8.14, -0.02, 27.07], [-10.07, -4.34, 28.09], [-9.97, -2.16, 27.74], [-6.65, -4.96, 6.69], [-6.65, -2.07, 6.72], [-4.99, -2.5, 7.56], [-4.99, -4.42, 7.7], [-4.99, -1.96, 9.37], [-4.99, -0.09, 9.49], [-6.65, -4.63, 10.39], [-6.65, -2.46, 10.44], [-6.64, -4.93, 12.51], [-6.64, -2.16, 12.56], [-4.98, -2.56, 13.49], [-4.98, -4.44, 13.61], [-4.98, -1.97, 15.26], [-4.98, -0.09, 15.38], [-6.64, -4.63, 16.3], [-6.64, -2.46, 16.35], [-6.64, -4.93, 18.43], [-6.64, -2.16, 18.47], [-4.98, -2.56, 19.4], [-4.98, -4.44, 19.52], [-4.98, -1.97, 21.17], [-4.98, -0.09, 21.29], [-6.64, -4.63, 22.22], [-6.64, -2.46, 22.27], [-6.66, -4.93, 24.33], [-6.61, -2.19, 24.34], [-4.99, -2.6, 25.29], [-4.98, -4.5, 25.46], [-4.96, -1.99, 27.02], [-4.88, -0.12, 27.14], [-6.56, -4.61, 28.25], [-6.65, -2.4, 28.16], [-6.65, -0.03, 6.69], [-9.97, -7.01, 6.72], [-8.31, -7.44, 7.56], [-8.31, -9.36, 7.7], [-8.31, -6.9, 9.37], [-8.31, -5.02, 9.49], [-9.97, -9.56, 10.39], [-9.97, -7.4, 10.44], [-9.97, -9.86, 12.51], [-9.97, -7.09, 12.56], [-8.3, -7.49, 13.49], [-8.3, -9.37, 13.61], [-8.3, -6.9, 15.26], [-8.3, -5.03, 15.38], [-9.97, -9.56, 16.3], [-9.97, -7.4, 16.35], [-9.97, -9.86, 18.43], [-9.97, -7.09, 18.47], [-8.3, -7.49, 19.4], [-8.3, -9.37, 19.52], [-8.3, -6.9, 21.17], [-8.3, -5.03, 21.29], [-9.97, -9.56, 22.22], [-9.97, -7.4, 22.27], [-9.9, -9.86, 24.32], [-9.93, -7.04, 24.4], [-8.29, -7.43, 25.4], [-8.25, -9.31, 25.41], [-8.31, -6.84, 27.22], [-8.35, -4.96, 27.33], [-9.81, -9.66, 28.01], [-9.88, -7.55, 28.45], [-3.33, -4.96, 6.69], [-3.33, -2.07, 6.72], [-1.67, -2.5, 7.56], [-1.67, -4.42, 7.7], [-1.67, -1.96, 9.37], [-1.67, -0.09, 9.49], [-3.33, -4.63, 10.39], [-3.33, -2.46, 10.44], [-3.32, -4.93, 12.51], [-3.32, -2.16, 12.56], [-1.66, -2.56, 13.49], [-1.66, -4.44, 13.61], [-1.66, -1.97, 15.26], [-1.66, -0.09, 15.38], [-3.32, -4.63, 16.3], [-3.32, -2.46, 16.35], [-3.32, -4.93, 18.43], [-3.32, -2.16, 18.47], [-1.66, -2.56, 19.4], [-1.66, -4.44, 19.52], [-1.66, -1.97, 21.17], [-1.66, -0.09, 21.29], [-3.32, -4.63, 22.22], [-3.32, -2.46, 22.27], [-3.32, -4.94, 24.33], [-3.35, -2.2, 24.35], [-1.75, -2.56, 25.31], [-1.7, -4.45, 25.48], [-1.9, -1.84, 27.05], [-5.1, -9.79, 27.06], [-3.35, -4.99, 28.22], [-3.47, -2.85, 28.1], [-3.33, -0.03, 6.69], [-6.65, -7.01, 6.72], [-4.99, -7.44, 7.56], [-4.99, -9.36, 7.7], [-4.99, -6.9, 9.37], [-4.99, -5.02, 9.49], [-6.65, -9.56, 10.39], [-6.65, -7.4, 10.44], [-6.64, -9.86, 12.51], [-6.64, -7.09, 12.56], [-4.98, -7.49, 13.49], [-4.98, -9.37, 13.61], [-4.98, -6.9, 15.26], [-4.98, -5.03, 15.38], [-6.64, -9.56, 16.3], [-6.64, -7.4, 16.35], [-6.64, -9.86, 18.43], [-6.64, -7.09, 18.47], [-4.98, -7.49, 19.4], [-4.98, -9.37, 19.52], [-4.98, -6.9, 21.17], [-4.98, -5.03, 21.29], [-6.64, -9.56, 22.22], [-6.64, -7.4, 22.27], [-3.34, -0.02, 24.29], [-6.67, -7.05, 24.38], [-5.03, -7.47, 25.27], [-5.0, -9.34, 25.3], [-5.13, -7.04, 27.1], [-5.06, -5.18, 27.18], [-6.65, -9.43, 28.23], [-6.74, -7.24, 28.47], [-9.97, -0.03, 6.69], [-3.33, -7.01, 6.72], [-11.63, -7.44, 7.56], [-11.63, -9.36, 7.7], [-11.63, -6.9, 9.37], [-11.63, -5.02, 9.49], [-3.33, -9.56, 10.39], [-3.33, -7.4, 10.44], [-3.32, -9.86, 12.51], [-3.32, -7.09, 12.56], [-11.63, -7.49, 13.49], [-11.63, -9.37, 13.61], [-11.63, -6.9, 15.26], [-11.63, -5.03, 15.38], [-3.32, -9.56, 16.3], [-3.32, -7.4, 16.35], [-3.32, -9.86, 18.43], [-3.32, -7.09, 18.47], [-11.63, -7.49, 19.4], [-11.63, -9.37, 19.52], [-11.63, -6.9, 21.17], [-11.63, -5.03, 21.29], [-3.32, -9.56, 22.22], [-3.32, -7.4, 22.27], [-9.95, -0.0, 24.32], [-3.31, -7.08, 24.42], [-11.57, -7.46, 25.32], [-11.58, -9.33, 25.32], [-11.5, -7.01, 27.16], [-11.55, -5.13, 27.21], [-3.32, -9.58, 27.97], [-3.35, -7.44, 28.05], [-2.17, -6.04, 50.91], [-7.57, -0.19, 50.53], [-2.65, -7.45, 50.13], [-3.41, -8.92, 50.81], [-9.36, -6.46, 50.12], [-8.65, -3.77, 50.19], [-10.72, -4.67, 50.05], [-7.49, -5.6, 49.7], [-7.22, -9.2, 49.5], [-0.82, -0.35, 49.8], [-2.04, -1.6, 49.93], [-6.27, -7.83, 49.78], [-6.79, -1.73, 49.41], [-11.29, -8.35, 49.35], [-8.93, -9.14, 49.57], [-9.22, -1.06, 49.33], [-5.43, -5.63, 48.73], [-2.55, -4.07, 48.79], [-3.0, -2.36, 48.54], [-8.31, -2.64, 48.76], [-9.82, -7.45, 48.67], [-5.05, -7.38, 48.5], [-4.48, -9.23, 48.32], [-3.66, -0.56, 48.3], [-10.7, -5.9, 47.99], [-7.4, -4.1, 47.92], [-9.79, -3.19, 47.77], [-8.24, -6.84, 47.8], [-4.71, -2.88, 47.69], [-3.27, -6.97, 48.3], [-5.78, -0.75, 47.64], [-12.34, -9.43, 47.5], [-2.41, -5.45, 47.74], [-5.7, -4.35, 47.6], [-10.24, -8.55, 47.08], [-7.84, -1.43, 47.04], [-5.67, -7.56, 46.8], [-2.36, -2.22, 46.83], [-9.08, -4.96, 46.55], [-2.38, -0.0, 46.39], [-7.38, -7.43, 46.4], [-10.64, -2.47, 46.45], [-7.75, -9.07, 45.96], [-0.32, -0.81, 45.97], [-5.42, -4.84, 45.89], [-2.7, -5.11, 46.0], [-4.06, -6.75, 45.36], [-4.06, -3.07, 45.45], [-7.39, -1.89, 45.42], [-10.67, -8.02, 45.46], [-12.39, -8.43, 45.44], [-5.71, -1.41, 45.39], [-10.42, -3.64, 45.17], [-7.67, -6.25, 45.17], [-7.68, -3.58, 45.04], [-10.41, -6.31, 45.04], [-3.33, -1.08, 44.5], [-4.79, -8.81, 44.51], [-9.88, -0.01, 44.33], [-11.54, -4.95, 44.33], [-4.89, -0.01, 44.33], [-6.55, -4.94, 44.33], [-9.77, -8.81, 44.16], [-8.31, -1.08, 44.16], [-5.43, -6.31, 43.62], [-2.7, -3.58, 43.62], [-2.69, -6.25, 43.5], [-5.44, -3.64, 43.5], [-0.74, -1.39, 43.3], [-7.39, -8.5, 43.3], [-9.04, -3.08, 43.25], [-9.05, -6.81, 43.25], [-5.71, -8.01, 43.25], [-2.42, -1.88, 43.25], [-7.68, -5.02, 42.79], [-10.41, -4.87, 42.79], [-5.33, -0.81, 42.64], [-12.76, -9.08, 42.64], [-4.06, -4.94, 42.18], [-7.38, -0.01, 42.18], [-5.71, -2.47, 42.21], [-12.38, -7.41, 42.21], [-7.39, -2.28, 41.75], [-10.71, -7.61, 41.75], [-2.8, -1.41, 41.59], [-5.32, -8.48, 41.59], [-7.38, -9.27, 41.12], [-0.74, -0.62, 41.12], [-10.69, -4.35, 41.13], [-7.4, -5.54, 41.13], [-8.32, -7.03, 41.06], [-9.77, -2.86, 41.06], [-3.34, -6.72, 40.89], [-4.79, -3.17, 40.89], [-2.4, -4.05, 40.73], [-5.73, -5.84, 40.73], [-8.65, -0.62, 40.2], [-9.44, -9.27, 40.2], [-9.88, -7.41, 40.05], [-4.89, -7.41, 40.05], [-3.23, -2.48, 40.05], [-8.21, -2.48, 40.05], [-7.78, -4.34, 39.9], [-10.31, -5.55, 39.9], [-4.07, -0.9, 39.37], [-4.06, -8.99, 39.37], [-6.45, -8.1, 39.21], [-1.68, -1.79, 39.21], [-11.43, -7.8, 39.04], [-6.66, -2.09, 39.04], [-2.4, -5.56, 38.97], [-5.72, -4.33, 38.98], [-5.74, -0.61, 38.97], [-12.35, -9.28, 38.97], [-3.66, -3.54, 38.51], [-4.46, -6.35, 38.51], [-9.04, -2.68, 38.34], [-9.05, -7.21, 38.34], [-2.4, -0.01, 37.92], [-9.04, -4.95, 37.91], [-10.72, -2.48, 37.89], [-7.37, -7.41, 37.89], [-11.1, -4.15, 37.45], [-6.99, -5.74, 37.45], [-12.08, -9.8, 37.31], [-6.02, -0.09, 37.31], [-7.38, -1.87, 36.84], [-10.7, -8.02, 36.84], [-4.08, -6.81, 36.85], [-4.05, -3.08, 36.85], [-5.73, -3.56, 36.79], [-2.4, -6.32, 36.79], [-7.1, -8.57, 36.6], [-1.03, -1.32, 36.6], [-4.36, -8.51, 36.47], [-3.77, -1.38, 36.47], [-9.98, -6.01, 35.94], [-8.11, -3.88, 35.94], [-6.55, -4.94, 35.76], [-4.89, -0.01, 35.76], [-11.54, -4.94, 35.76], [-9.88, -0.01, 35.76], [-3.13, -3.88, 35.59], [-4.99, -6.01, 35.59], [-8.75, -1.35, 35.08], [-9.33, -8.48, 35.04], [-6.0, -1.3, 34.95], [-12.13, -8.53, 34.96], [-7.35, -6.34, 34.6], [-10.7, -3.56, 34.8], [-5.77, -8.01, 34.65], [-2.38, -1.89, 34.65], [-9.03, -3.05, 34.74], [-9.04, -6.78, 34.62], [-1.01, -0.06, 34.2], [-7.08, -9.85, 34.2], [-2.04, -5.7, 34.06], [-6.03, -4.08, 34.22], [-7.4, -0.01, 33.62], [-4.13, -4.92, 33.73], [-12.41, -7.37, 33.66], [-5.73, -2.48, 33.66], [-4.11, -7.09, 33.04], [-4.05, -2.76, 33.08], [-9.51, -6.39, 32.92], [-8.53, -3.53, 33.18], [-10.57, -4.33, 32.65], [-7.58, -5.89, 31.89], [-7.37, -9.42, 32.53], [-0.61, -0.72, 32.61], [-1.52, -2.19, 32.55], [-6.4, -7.97, 32.35], [-6.52, -1.69, 32.34], [-11.48, -8.09, 32.43], [-9.02, -9.01, 32.18], [-8.93, -0.99, 32.17], [-5.85, -6.42, 30.34], [-4.09, -4.62, 31.2], [-3.81, -2.75, 31.23], [-7.94, -2.69, 31.57], [-9.99, -7.58, 31.52], [-4.8, -7.56, 31.38], [-4.38, -9.38, 31.32], [-3.78, -0.82, 31.29], [-11.35, -5.21, 30.68], [-6.72, -4.06, 31.31], [-9.22, -3.87, 30.96], [-8.71, -6.95, 30.3], [-5.01, -2.68, 29.77], [-3.4, -7.22, 30.14], [-5.83, -0.44, 30.29], [-12.34, -9.78, 30.18], [-2.99, -5.45, 30.07], [-5.7, -4.52, 30.01], [-10.63, -8.53, 30.14], [-7.58, -1.68, 29.97], [-2.48, -2.89, 29.99], [-2.12, -0.71, 29.8], [-10.53, -3.77, 29.82], [-10.24, -1.89, 29.66]], "relaxed_positions_A": [[-9.97, -4.96, 6.69], [-9.97, -2.07, 6.72], [-8.31, -2.5, 7.56], [-8.31, -4.42, 7.7], [-8.31, -1.96, 9.37], [-8.31, -0.09, 9.49], [-9.97, -4.63, 10.39], [-9.97, -2.46, 10.44], [-9.97, -4.93, 12.51], [-9.97, -2.16, 12.56], [-8.3, -2.56, 13.49], [-8.3, -4.44, 13.61], [-8.3, -1.97, 15.26], [-8.3, -0.09, 15.38], [-9.97, -4.63, 16.3], [-9.97, -2.46, 16.35], [-9.97, -4.93, 18.43], [-9.97, -2.16, 18.47], [-8.3, -2.56, 19.4], [-8.3, -4.44, 19.52], [-8.3, -1.97, 21.17], [-8.3, -0.09, 21.29], [-9.97, -4.63, 22.22], [-9.97, -2.46, 22.27], [-9.96, -4.9, 24.37], [-9.98, -2.18, 24.42], [-8.25, -2.58, 25.25], [-8.29, -4.45, 25.49], [-8.15, -1.9, 26.93], [-8.12, -0.03, 27.09], [-10.06, -4.34, 28.1], [-9.96, -2.16, 27.77], [-6.65, -4.96, 6.69], [-6.65, -2.07, 6.72], [-4.99, -2.5, 7.56], [-4.99, -4.42, 7.7], [-4.99, -1.96, 9.37], [-4.99, -0.09, 9.49], [-6.65, -4.63, 10.39], [-6.65, -2.46, 10.44], [-6.64, -4.93, 12.51], [-6.64, -2.16, 12.56], [-4.98, -2.56, 13.49], [-4.98, -4.44, 13.61], [-4.98, -1.97, 15.26], [-4.98, -0.09, 15.38], [-6.64, -4.63, 16.3], [-6.64, -2.46, 16.35], [-6.64, -4.93, 18.43], [-6.64, -2.16, 18.47], [-4.98, -2.56, 19.4], [-4.98, -4.44, 19.52], [-4.98, -1.97, 21.17], [-4.98, -0.09, 21.29], [-6.64, -4.63, 22.22], [-6.64, -2.46, 22.27], [-6.65, -4.93, 24.34], [-6.61, -2.18, 24.34], [-4.98, -2.6, 25.3], [-4.98, -4.5, 25.46], [-4.95, -2.0, 27.02], [-4.86, -0.12, 27.16], [-6.55, -4.62, 28.25], [-6.64, -2.41, 28.19], [-6.65, -0.03, 6.69], [-9.97, -7.01, 6.72], [-8.31, -7.44, 7.56], [-8.31, -9.36, 7.7], [-8.31, -6.9, 9.37], [-8.31, -5.02, 9.49], [-9.97, -9.56, 10.39], [-9.97, -7.4, 10.44], [-9.97, -9.86, 12.51], [-9.97, -7.09, 12.56], [-8.3, -7.49, 13.49], [-8.3, -9.37, 13.61], [-8.3, -6.9, 15.26], [-8.3, -5.03, 15.38], [-9.97, -9.56, 16.3], [-9.97, -7.4, 16.35], [-9.97, -9.86, 18.43], [-9.97, -7.09, 18.47], [-8.3, -7.49, 19.4], [-8.3, -9.37, 19.52], [-8.3, -6.9, 21.17], [-8.3, -5.03, 21.29], [-9.97, -9.56, 22.22], [-9.97, -7.4, 22.27], [-9.9, -9.86, 24.33], [-9.92, -7.04, 24.4], [-8.28, -7.43, 25.41], [-8.24, -9.32, 25.41], [-8.3, -6.85, 27.22], [-8.35, -4.97, 27.34], [-9.8, -9.64, 28.01], [-9.88, -7.55, 28.47], [-3.33, -4.96, 6.69], [-3.33, -2.07, 6.72], [-1.67, -2.5, 7.56], [-1.67, -4.42, 7.7], [-1.67, -1.96, 9.37], [-1.67, -0.09, 9.49], [-3.33, -4.63, 10.39], [-3.33, -2.46, 10.44], [-3.32, -4.93, 12.51], [-3.32, -2.16, 12.56], [-1.66, -2.56, 13.49], [-1.66, -4.44, 13.61], [-1.66, -1.97, 15.26], [-1.66, -0.09, 15.38], [-3.32, -4.63, 16.3], [-3.32, -2.46, 16.35], [-3.32, -4.93, 18.43], [-3.32, -2.16, 18.47], [-1.66, -2.56, 19.4], [-1.66, -4.44, 19.52], [-1.66, -1.97, 21.17], [-1.66, -0.09, 21.29], [-3.32, -4.63, 22.22], [-3.32, -2.46, 22.27], [-3.32, -4.94, 24.34], [-3.34, -2.19, 24.35], [-1.73, -2.56, 25.32], [-1.69, -4.45, 25.48], [-1.89, -1.85, 27.06], [-5.08, -9.82, 27.08], [-3.35, -5.0, 28.22], [-3.46, -2.86, 28.12], [-3.33, -0.03, 6.69], [-6.65, -7.01, 6.72], [-4.99, -7.44, 7.56], [-4.99, -9.36, 7.7], [-4.99, -6.9, 9.37], [-4.99, -5.02, 9.49], [-6.65, -9.56, 10.39], [-6.65, -7.4, 10.44], [-6.64, -9.86, 12.51], [-6.64, -7.09, 12.56], [-4.98, -7.49, 13.49], [-4.98, -9.37, 13.61], [-4.98, -6.9, 15.26], [-4.98, -5.03, 15.38], [-6.64, -9.56, 16.3], [-6.64, -7.4, 16.35], [-6.64, -9.86, 18.43], [-6.64, -7.09, 18.47], [-4.98, -7.49, 19.4], [-4.98, -9.37, 19.52], [-4.98, -6.9, 21.17], [-4.98, -5.03, 21.29], [-6.64, -9.56, 22.22], [-6.64, -7.4, 22.27], [-3.33, -0.02, 24.3], [-6.66, -7.05, 24.38], [-5.02, -7.48, 25.28], [-4.99, -9.35, 25.31], [-5.12, -7.05, 27.11], [-5.06, -5.19, 27.18], [-6.63, -9.44, 28.23], [-6.74, -7.25, 28.49], [-9.97, -0.03, 6.69], [-3.33, -7.01, 6.72], [-11.63, -7.44, 7.56], [-11.63, -9.36, 7.7], [-11.63, -6.9, 9.37], [-11.63, -5.02, 9.49], [-3.33, -9.56, 10.39], [-3.33, -7.4, 10.44], [-3.32, -9.86, 12.51], [-3.32, -7.09, 12.56], [-11.63, -7.49, 13.49], [-11.63, -9.37, 13.61], [-11.63, -6.9, 15.26], [-11.63, -5.03, 15.38], [-3.32, -9.56, 16.3], [-3.32, -7.4, 16.35], [-3.32, -9.86, 18.43], [-3.32, -7.09, 18.47], [-11.63, -7.49, 19.4], [-11.63, -9.37, 19.52], [-11.63, -6.9, 21.17], [-11.63, -5.03, 21.29], [-3.32, -9.56, 22.22], [-3.32, -7.4, 22.27], [-9.94, 0.01, 24.32], [-3.3, -7.08, 24.41], [-11.56, -7.47, 25.33], [-11.57, -9.34, 25.33], [-11.49, -7.0, 27.16], [-11.54, -5.14, 27.22], [-3.31, -9.58, 27.98], [-3.35, -7.45, 28.06], [-2.18, -6.05, 50.92], [-7.58, -0.2, 50.54], [-2.66, -7.46, 50.14], [-3.42, -8.93, 50.83], [-9.37, -6.47, 50.14], [-8.66, -3.78, 50.21], [-10.73, -4.68, 50.07], [-7.5, -5.61, 49.71], [-7.23, -9.21, 49.51], [-0.83, -0.36, 49.82], [-2.05, -1.61, 49.94], [-6.28, -7.84, 49.8], [-6.8, -1.74, 49.43], [-11.3, -8.36, 49.36], [-8.94, -9.15, 49.59], [-9.23, -1.07, 49.34], [-5.44, -5.64, 48.75], [-2.56, -4.08, 48.8], [-3.01, -2.37, 48.56], [-8.32, -2.65, 48.77], [-9.83, -7.46, 48.69], [-5.06, -7.39, 48.51], [-4.49, -9.24, 48.34], [-3.67, -0.57, 48.32], [-10.71, -5.91, 48.01], [-7.41, -4.11, 47.93], [-9.8, -3.2, 47.78], [-8.25, -6.85, 47.82], [-4.72, -2.89, 47.71], [-3.28, -6.97, 48.32], [-5.79, -0.76, 47.66], [-12.35, -9.44, 47.52], [-2.42, -5.45, 47.76], [-5.71, -4.36, 47.62], [-10.25, -8.56, 47.1], [-7.85, -1.44, 47.06], [-5.68, -7.57, 46.82], [-2.37, -2.23, 46.85], [-9.09, -4.97, 46.57], [-2.39, -0.01, 46.41], [-7.39, -7.44, 46.42], [-10.65, -2.48, 46.46], [-7.76, -9.08, 45.98], [-0.33, -0.82, 45.99], [-5.43, -4.85, 45.9], [-2.71, -5.12, 46.02], [-4.07, -6.76, 45.38], [-4.07, -3.08, 45.47], [-7.4, -1.9, 45.43], [-10.68, -8.02, 45.48], [-12.4, -8.44, 45.45], [-5.72, -1.42, 45.41], [-10.43, -3.65, 45.18], [-7.68, -6.26, 45.18], [-7.69, -3.59, 45.06], [-10.42, -6.32, 45.06], [-3.34, -1.09, 44.52], [-4.8, -8.82, 44.52], [-9.88, -0.02, 44.35], [-11.55, -4.95, 44.35], [-4.9, -0.02, 44.35], [-6.56, -4.95, 44.35], [-9.78, -8.82, 44.18], [-8.32, -1.09, 44.18], [-5.44, -6.32, 43.64], [-2.71, -3.59, 43.64], [-2.7, -6.26, 43.52], [-5.44, -3.65, 43.52], [-0.75, -1.4, 43.32], [-7.4, -8.51, 43.32], [-9.05, -3.09, 43.27], [-9.06, -6.82, 43.27], [-5.72, -8.02, 43.26], [-2.43, -1.89, 43.26], [-7.69, -5.03, 42.81], [-10.42, -4.88, 42.81], [-5.34, -0.82, 42.66], [-12.77, -9.09, 42.66], [-4.07, -4.95, 42.2], [-7.39, -0.02, 42.2], [-5.72, -2.48, 42.22], [-12.39, -7.42, 42.22], [-7.4, -2.29, 41.77], [-10.72, -7.62, 41.77], [-2.81, -1.42, 41.61], [-5.33, -8.49, 41.61], [-7.39, -9.28, 41.14], [-0.75, -0.63, 41.14], [-10.7, -4.36, 41.14], [-7.41, -5.55, 41.14], [-8.33, -7.04, 41.08], [-9.78, -2.87, 41.08], [-3.35, -6.73, 40.9], [-4.8, -3.18, 40.9], [-2.41, -4.06, 40.74], [-5.74, -5.85, 40.75], [-8.66, -0.63, 40.22], [-9.45, -9.28, 40.22], [-9.89, -7.42, 40.06], [-4.9, -7.42, 40.06], [-3.24, -2.49, 40.07], [-8.22, -2.49, 40.06], [-7.79, -4.35, 39.91], [-10.32, -5.56, 39.91], [-4.08, -0.91, 39.38], [-4.07, -9.0, 39.38], [-6.46, -8.11, 39.22], [-1.69, -1.8, 39.22], [-11.44, -7.8, 39.05], [-6.67, -2.1, 39.05], [-2.41, -5.56, 38.99], [-5.73, -4.34, 38.99], [-5.75, -0.62, 38.99], [-12.36, -9.29, 38.99], [-3.67, -3.55, 38.52], [-4.47, -6.36, 38.52], [-9.05, -2.68, 38.36], [-9.06, -7.22, 38.36], [-2.41, -0.02, 37.93], [-9.05, -4.96, 37.93], [-10.73, -2.49, 37.91], [-7.38, -7.42, 37.91], [-11.11, -4.15, 37.47], [-7.0, -5.75, 37.47], [-12.09, -9.81, 37.32], [-6.03, -0.1, 37.32], [-7.39, -1.88, 36.86], [-10.71, -8.03, 36.86], [-4.09, -6.82, 36.87], [-4.06, -3.09, 36.86], [-5.74, -3.57, 36.81], [-2.41, -6.33, 36.81], [-7.11, -8.58, 36.61], [-1.04, -1.33, 36.61], [-4.37, -8.52, 36.49], [-3.78, -1.39, 36.49], [-9.99, -6.02, 35.95], [-8.12, -3.89, 35.95], [-6.56, -4.95, 35.78], [-4.9, -0.02, 35.78], [-11.55, -4.95, 35.78], [-9.89, -0.02, 35.78], [-3.14, -3.89, 35.61], [-5.0, -6.02, 35.61], [-8.76, -1.36, 35.09], [-9.34, -8.5, 35.05], [-6.01, -1.31, 34.96], [-12.14, -8.54, 34.96], [-7.37, -6.35, 34.62], [-10.7, -3.57, 34.81], [-5.78, -8.02, 34.68], [-2.38, -1.9, 34.67], [-9.03, -3.07, 34.75], [-9.05, -6.79, 34.64], [-1.02, -0.07, 34.21], [-7.09, -9.86, 34.22], [-2.05, -5.72, 34.07], [-6.05, -4.1, 34.22], [-7.4, -0.02, 33.63], [-4.14, -4.93, 33.76], [-12.42, -7.38, 33.66], [-5.75, -2.5, 33.67], [-4.12, -7.09, 33.05], [-4.07, -2.78, 33.08], [-9.53, -6.4, 32.93], [-8.54, -3.54, 33.19], [-10.58, -4.34, 32.66], [-7.58, -5.87, 31.94], [-7.38, -9.43, 32.54], [-0.62, -0.73, 32.63], [-1.54, -2.2, 32.56], [-6.41, -7.97, 32.36], [-6.53, -1.7, 32.34], [-11.5, -8.1, 32.42], [-9.04, -9.01, 32.19], [-8.95, -1.0, 32.17], [-5.85, -6.42, 30.36], [-4.11, -4.62, 31.18], [-3.82, -2.75, 31.25], [-7.97, -2.68, 31.58], [-9.99, -7.58, 31.53], [-4.81, -7.57, 31.41], [-4.4, -9.38, 31.34], [-3.8, -0.82, 31.3], [-11.37, -5.22, 30.67], [-6.75, -4.05, 31.29], [-9.25, -3.87, 30.97], [-8.7, -6.95, 30.31], [-5.01, -2.67, 29.76], [-3.42, -7.23, 30.15], [-5.85, -0.44, 30.3], [-12.36, -9.76, 30.21], [-3.0, -5.47, 30.08], [-5.71, -4.53, 30.02], [-10.64, -8.51, 30.14], [-7.6, -1.67, 29.96], [-2.49, -2.9, 30.0], [-2.12, -0.71, 29.84], [-10.55, -3.77, 29.84], [-10.25, -1.88, 29.69]], "largest_force_eV_per_A": 0.078}, "notes_on_the_results": {"warnings": ["Y₃Al₅O₁₂'s bare levels, and so the dipole, are those of its partly filled plane, and may be far from a real surface's. So may the line-up, where the crystals hardly bond.", "The joined cell has rearranged, moving an atom of O in Y₃Al₅O₁₂ by 1.6 Å, and another search could end elsewhere.", "Alone, the slab of Y₃Al₅O₁₂ has rearranged, moving an atom of O by 2.6 Å. Its bare levels are that slab's, and the work is measured against it."]}, "run_times": ["structure search with the learned potential PET-MAD and D3 (392 atoms): 1,835 s on 16 vCPUs (AMD EPYC).", "r²SCAN+rVV10 potentials and edges of a bulk crystal in our DFT code, 2 runs (8 to 80 atoms): 4 to 13 s each on 16 vCPUs (AMD EPYC).", "HSE06 band edges of a bulk crystal in our DFT code (8 atoms): 5 s on 16 vCPUs (AMD EPYC).", "HSE06 band edges of a bulk crystal in our DFT code (80 atoms): 28 s on 60 vCPUs (AMD EPYC).", "r²SCAN+rVV10 relaxation of a slab in our DFT code, 3 runs (192 to 392 atoms): 107 to 1,148 s each on 16 vCPUs (AMD EPYC).", "r²SCAN+rVV10 single point of a slab in our DFT code, 3 runs (192 to 392 atoms): 53 to 424 s each on 16 vCPUs (AMD EPYC)."]}